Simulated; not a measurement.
{"formula": "SrY6OsBr12", "space_group": "R-3", "property": "magnetic ordering temperature, exchange couplings and magnons", "method": {"name": "r²SCAN linear response, with a classical Monte Carlo", "program": "The DFT code and UppASD 6.0.2", "known_error": "Our tests had too few crystals with such spins to give its error, but a weak ferromagnet's temperature can be over ten times too high."}, "notes": ["These values belong to the calculated collinear order, which may well not be the real one, and another order would have others.", "The spins are turned slightly, with all the electrons free to relax, and the energy is mapped on E = −Σ J e·e over pairs of unit vectors, so a positive J favours parallel spins.", "The response is on a k-mesh of 162 points, with 212 empty bands and a smearing of 0.1 eV.", "The Curie–Weiss temperature is much rougher than an ordering temperature, and can have the wrong sign where couplings compete.", "A coupling's neighbours are the number of such pairs that an atom of its first site has, on average.", "The values leave out spin–orbit coupling.", "The remaining notes are on the crystal's structure and ground state.", "Without a U, r²SCAN+rVV10 can turn an insulating oxide or halide with moments into a metal.", "r²SCAN+rVV10 can give a metal moments that are too large, or that the real one lacks, and can choose the wrong order."], "caution": "Some of these results are doubtful; see the notes after them.", "structure": {"cell": {"a": 14.527, "c": 10.46}, "sites": [["Sr", "3a", 0, 0, 0], ["Y", "18f", 0.0439, 0.1685, 0.3552], ["Os", "3b", 0, 0, 0.5], ["Br", "18f", 0.0166, 0.5836, 0.1599], ["Br", "18f", 0.0488, 0.1819, 0.8199]], "relaxed_in": "r²SCAN+rVV10", "starting_structure": "a guess, made by putting other elements into a known structure and scaling its cell"}, "values": {"curie_temperature_K": 39, "mean_field_temperature_K": 177, "curie_weiss_temperature_K": 170, "model_keeps_the_order": true, "magnon_bandwidth_meV": 336, "mean_spins_with_what_they_induce_μB": {"Y": 0.35, "Os": 0.11}, "chief_couplings": [{"pair": "Y–Os", "distance_Å": 2.67, "neighbours": 1, "spins": "opposed", "J_meV": -1.6}, {"pair": "Y–Y", "distance_Å": 3.74, "neighbours": 2, "spins": "parallel", "J_meV": 7.5}, {"pair": "Y–Y", "distance_Å": 3.81, "neighbours": 2, "spins": "parallel", "J_meV": 8.0}, {"pair": "Y–Y", "distance_Å": 5.34, "neighbours": 1, "spins": "parallel", "J_meV": 11.4}, {"pair": "Y–Y", "distance_Å": 9.08, "neighbours": 4, "spins": "parallel", "J_meV": 0.27}, {"pair": "Y–Y", "distance_Å": 9.08, "neighbours": 2, "spins": "parallel", "J_meV": -0.05}]}, "ground_state": {"method": "r²SCAN+rVV10", "program": "dft", "energy_above_hull_meV_per_atom": 1, "magnetic_order": "ferromagnetic", "kind_of_order_is_decided_in_this_method": false}, "notes_on_the_results": {"notes": ["No d or f shell in it has a moment of over 0.25 μB, so the model takes the atoms with the largest moments for its spins. Such moments needn't act as rigid spins, so its temperatures may be far off.", "An oxide or a halide without a gap is often a false metal, whose couplings can be far from the real crystal's.", "In this calculation it is a metal.", "All of one atom's couplings add up to: Y +46.8, Os +8.37 meV. In such a sum each counts as positive where it favours this order. The model fades them out between 7 and 14 Å, and each sum is of the faded ones, though the chief couplings are given whole. In the model, parallel spins lie 2.4 meV per spin above this order, with the structure held.", "In the model this order is stable against every small turn, so no spiral, canting or other order lies lower.", "Moments this small change their size as they turn, which the model leaves out, so the temperatures may be wrong by a factor of two or more. In a ferrimagnet the Curie–Weiss temperature describes only the susceptibility far above the transition, and says little about the transition itself.", "The magnons are from linear spin-wave theory without anisotropy, and the stiffness D of ħω = Dq² is 184 meV Å², the geometric mean of three principal values that run from 92 to 260. That is an exchange stiffness A of 0.23 pJ/m. But the long waves depend too much on distant couplings for that to be given as a value. The higher magnons would be broadened by the electrons' spin flips. The model holds these small moments at a fixed size, so its magnons may be far off.", "The remaining notes are on the crystal's structure and ground state.", "The ground state's Fermi level lies about 0.3 eV below a gap of about 0.5 eV, with 2 holes between them for every 20 atoms.", "Spin–orbit coupling takes the ground state's density of states at the Fermi level from 0.22 to 0.14 per eV per atom."]}, "run_times": {"this_property": ["r²SCAN single point (20 atoms, 3×3×3 k-mesh, spin-polarised, light settings): 9 s on 16 vCPUs (Intel Xeon).", "r²SCAN single point with exchange couplings (20 atoms, 162 k-points, spin-polarised): 59 min on 16 vCPUs (Intel Xeon).", "UppASD, classical Heisenberg Monte Carlo temperature scan with the model's ground state and spin waves (7 spins and 427 couplings per cell, supercells of some thousands of spins): 22 s on 16 vCPUs (AMD EPYC).", "Together these used 16 vCPU-hours."]}}